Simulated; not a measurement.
{"formula": "AcO(OH)", "space_group": "P2_1", "property": "effective masses", "method": {"name": "r²SCAN without spin–orbit coupling or phonons, as the bare bands' conductivity masses, averaged over each edge's carriers at 300 K", "program": "The DFT code and BoltzTraP2 26.3.1", "known_error": "In our tests against HSE06 with spin–orbit coupling, r²SCAN's mean masses were 8% off for the electrons of 12 semiconductors and 13% off for the holes of nine, which were mostly too light."}, "notes": ["A carrier's mass is the harmonic mean over directions.", "The distance to the next band is the least at one k-point, among the states within 0.1 eV of the edge.", "Spin–orbit coupling on its heavy atoms can change the masses markedly.", "Coordinates of k are in the reciprocal axes of the conventional cell.", "The remaining notes are on the crystal's structure and ground state.", "The gap in r²SCAN is typically 20 to 30% too narrow, by our tests."], "structure": {"cell": {"a": 4.465, "b": 4.096, "c": 6.643, "beta": 104.66}, "sites": [["Ac", "2a", 0.178, 0, 0.3028], ["O", "2a", 0.2538, 0.4987, 0.5252], ["O", "2a", 0.2783, 0.4809, 0.0477], ["H", "2a", 0.4543, 0.6075, 0.0309]], "relaxed_in": "r²SCAN", "starting_structure": "a guess, made by putting other elements into another crystal's structure, and relaxing or resizing it with learned potentials"}, "values": {"electron_mass_mₑ": 0.41, "electron_masses_by_direction_mₑ": {"along b": 0.36, "at 21° from a": 0.41, "at 3° from [101]": 0.47}, "electron_density_of_states_mass_mₑ": 0.4, "effective_density_of_conduction_states_at_300_K_per_cm3": 6.4e+18, "conduction_bottom_at": "Γ", "distance_to_the_next_conduction_band_eV": 1.31, "hole_mass_mₑ": 2.5, "hole_masses_by_direction_mₑ": {"at 6° from a": 1.6, "along b": 2.8, "at 6° from the normal to the ab plane": 4.9}, "hole_density_of_states_mass_mₑ": 8.0, "effective_density_of_valence_states_at_300_K_per_cm3": 5.7e+20, "valence_top_at": "near k = (0.24, 0.34, 0.3)", "distance_to_the_next_valence_band_eV": 0.05}, "ground_state": {"method": "r²SCAN", "program": "dft", "energy_above_hull_meV_per_atom": 0, "magnetic_order": "none"}, "run_times": {"this_property": ["r²SCAN single point with band energies, 2 runs (8 atoms, 80 k-points): 22 s (bands at 1 k-point) and 49 s (bands at 135 k-points) on 4 vCPUs (Intel Xeon).", "r²SCAN single point with band energies, 4 runs (8 atoms, 80 k-points): from 11 s (bands at 257 k-points) to 20 s (bands at 320 k-points) on 16 vCPUs (Intel Xeon), summing to 63 s.", "BoltzTraP2, band interpolation and Boltzmann transport (8 atoms, 3 bands, 636 irreducible k-points): 11 s on 4 vCPUs (AMD EPYC).", "Together these used 22 vCPU-minutes."]}}